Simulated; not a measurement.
{"series": "On the (110) face of a copper(I) halide, a metal atom takes 1 TMEDA", "what_changes": "the compound", "about": "These values are gathered from the members' own records, and the series may have further members that aren't given here. A pair of members is compared in the methods that have both. The methods disagree on it if two put it in opposite orders, each by more than any stated margin, and it's otherwise too close to tell if one is within that margin. Signs are counted likewise. A percentage is null where the mean size is within the margin. Agreement between methods doesn't show that they're right.", "quantities": [{"quantity": "the energy to take up the last ligand, in eV"}, {"quantity": "the energy for the atom to leave with its ligands, in eV"}, {"quantity": "the energy of the whole removal from this site, in eV"}, {"quantity": "the energy of the whole removal from the bulk crystal, in eV", "methods_and_checks": ["A model of a step in thermal atomic layer etching. Materials and reagents are varied systematically, so this pair needn't be a known or workable etch. Each value is the energy of its equation's right side less the left, so a large positive one is a very unfavourable step. What isn't in square brackets is a gas. Each gas is the one written molecule, though some would condense or form dimers, as those of Al and Ga do strongly. Plane-wave PAW DFT, with no zero-point terms. Learned potentials proposed the structures, r²SCAN+rVV10 converged them, and any other method is a single point on those. RPBE has no dispersion term, so can put a state that dispersion binds, as it does a large adsorbed molecule, far too high. This sort of step hasn't been checked against measurements on surfaces. With two or more ligands on the atom, one search alone can miss a far lower form. "], "members": [{"member": "CuBr", "note": "[Cu's share of the crystal] + TMEDA → CuBr(TMEDA). Its own record lists a doubt.", "r²SCAN+rVV10": 0.27, "HSE06-D3(BJ)": 0.59, "rev-vdW-DF2": 0.15, "RPBE": -0.14, "ωB97M-V": 0.29}, {"member": "CuCl", "note": "[Cu's share of the crystal] + TMEDA → CuCl(TMEDA). Its own record lists a doubt.", "r²SCAN+rVV10": 0.28, "HSE06-D3(BJ)": 0.51, "rev-vdW-DF2": 0.13, "RPBE": -0.19, "ωB97M-V": 0.27}, {"member": "CuI", "note": "[Cu's share of the crystal] + TMEDA → CuI(TMEDA). Its own record lists a doubt.", "r²SCAN+rVV10": 0.38, "HSE06-D3(BJ)": 0.79, "rev-vdW-DF2": 0.3, "RPBE": -0.01, "ωB97M-V": 0.41}], "agreement": {"margin": 0.03, "all methods but RPBE": {"on_each_member's_sign": {"agree": 3, "disagree": 0}, "on_each_pair's_order": {"agree": 2, "disagree": 0, "too_close_to_tell": 1}}, "all methods": {"on_each_member's_sign": {"agree": 0, "disagree": 2, "too_close_to_tell": 1}, "on_each_pair's_order": {"agree": 2, "disagree": 0, "too_close_to_tell": 1}}, "HSE06-D3(BJ) against r²SCAN+rVV10": {"on_each_member's_sign": {"agree": 3, "disagree": 0}, "on_each_pair's_order": {"agree": 2, "disagree": 0, "too_close_to_tell": 1}, "mean_difference": 0.32, "mean_absolute_difference_as_percent_of_the_mean_size": 103.2, "mean_absolute_difference_in_changes_between_members_as_percent_of_their_mean_size": 163.6}, "rev-vdW-DF2 against r²SCAN+rVV10": {"on_each_member's_sign": {"agree": 3, "disagree": 0}, "on_each_pair's_order": {"agree": 2, "disagree": 0, "too_close_to_tell": 1}, "mean_difference": -0.117, "mean_absolute_difference_as_percent_of_the_mean_size": 37.6, "mean_absolute_difference_in_changes_between_members_as_percent_of_their_mean_size": 63.6}, "ωB97M-V against r²SCAN+rVV10": {"on_each_member's_sign": {"agree": 3, "disagree": 0}, "on_each_pair's_order": {"agree": 2, "disagree": 0, "too_close_to_tell": 1}, "mean_difference": 0.0133, "mean_absolute_difference_as_percent_of_the_mean_size": 6.5, "mean_absolute_difference_in_changes_between_members_as_percent_of_their_mean_size": 36.4}, "RPBE against r²SCAN+rVV10": {"on_each_member's_sign": {"agree": 0, "disagree": 2, "too_close_to_tell": 1}, "on_each_pair's_order": {"agree": 2, "disagree": 0, "too_close_to_tell": 1}, "mean_difference": -0.423, "mean_absolute_difference_as_percent_of_the_mean_size": 136.6, "mean_absolute_difference_in_changes_between_members_as_percent_of_their_mean_size": 72.7}}}]}